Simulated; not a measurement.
{"series": "On the (111) face of a bixbyite oxide, Ga(CH₃)₃ converts the oxide: a metal atom leaves with CH₃ ligands, and the rest of the reagent stays", "what_changes": "the compound", "about": "These values are gathered from the members' own records, and the series may have further members that aren't given here. A pair of members is compared in the methods that have both. The methods disagree on it if two put it in opposite orders, each by more than any stated margin, and it's otherwise too close to tell if one is within that margin. Signs are counted likewise. A percentage is null where the mean size is within the margin. Agreement between methods doesn't show that they're right.", "quantities": [{"quantity": "the energy of the conversion, in eV", "methods_and_checks": ["A model of a step in thermal atomic layer etching. Materials and reagents are varied systematically, so this pair needn't be a known or workable etch. Each value is the energy of its equation's right side less the left, so a large positive one is a very unfavourable step. What isn't in square brackets is a gas. Each gas is the one written molecule, though some would condense or form dimers, as those of Al and Ga do strongly. A conversion counts from the free reagent and the bare surface, so it includes the binding of all that stays. The merely adsorbed reagent may lie far lower, so a negative value doesn't show that the oxide is etched. Plane-wave PAW DFT, with no zero-point terms. Learned potentials proposed the structures, r²SCAN+rVV10 converged them, and any other method is a single point on those. RPBE has no dispersion term, so can put a state that dispersion binds, as it does a large adsorbed molecule, far too high. This sort of step hasn't been checked against measurements on surfaces. With two or more ligands on the atom, one search alone can miss a far lower form. "], "members": [{"member": "In₂O₃", "note": "[surface] + Ga(CH₃)₃ → [converted surface] + In(CH₃)₃.", "r²SCAN+rVV10": 0.69, "HSE06-D3(BJ)": 0.63, "rev-vdW-DF2": 0.49, "RPBE": 0.4, "ωB97M-V": 0.61}, {"member": "Sc₂O₃", "note": "[surface] + Ga(CH₃)₃ → [converted surface] + Sc(CH₃)₃.", "r²SCAN+rVV10": 5.27, "HSE06-D3(BJ)": 5.39, "rev-vdW-DF2": 5.26, "RPBE": 5.03, "ωB97M-V": 5.29}, {"member": "Y₂O₃", "note": "[surface] + Ga(CH₃)₃ → [converted surface] + Y(CH₃)₃.", "r²SCAN+rVV10": 5.67, "HSE06-D3(BJ)": 5.83, "rev-vdW-DF2": 5.62, "RPBE": 5.33, "ωB97M-V": 5.8}], "agreement": {"margin": 0.03, "all methods but RPBE": {"on_each_member's_sign": {"agree": 3, "disagree": 0}, "on_each_pair's_order": {"agree": 3, "disagree": 0}}, "all methods": {"on_each_member's_sign": {"agree": 3, "disagree": 0}, "on_each_pair's_order": {"agree": 3, "disagree": 0}}, "HSE06-D3(BJ) against r²SCAN+rVV10": {"on_each_member's_sign": {"agree": 3, "disagree": 0}, "on_each_pair's_order": {"agree": 3, "disagree": 0}, "mean_difference": 0.0733, "mean_absolute_difference_as_percent_of_the_mean_size": 2.9, "mean_absolute_difference_in_changes_between_members_as_percent_of_their_mean_size": 4.4}, "rev-vdW-DF2 against r²SCAN+rVV10": {"on_each_member's_sign": {"agree": 3, "disagree": 0}, "on_each_pair's_order": {"agree": 3, "disagree": 0}, "mean_difference": -0.0867, "mean_absolute_difference_as_percent_of_the_mean_size": 2.2, "mean_absolute_difference_in_changes_between_members_as_percent_of_their_mean_size": 3.8}, "ωB97M-V against r²SCAN+rVV10": {"on_each_member's_sign": {"agree": 3, "disagree": 0}, "on_each_pair's_order": {"agree": 3, "disagree": 0}, "mean_difference": 0.0233, "mean_absolute_difference_as_percent_of_the_mean_size": 2.0, "mean_absolute_difference_in_changes_between_members_as_percent_of_their_mean_size": 4.2}, "RPBE against r²SCAN+rVV10": {"on_each_member's_sign": {"agree": 3, "disagree": 0}, "on_each_pair's_order": {"agree": 3, "disagree": 0}, "mean_difference": -0.29, "mean_absolute_difference_as_percent_of_the_mean_size": 7.5, "mean_absolute_difference_in_changes_between_members_as_percent_of_their_mean_size": 2.0}}}]}